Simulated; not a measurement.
{"material": "I4/mmm Sr₂TiO₄(001) on P31c Si₃N₄(10-10)", "family": "junctions of semiconductors and insulators", "design": {"substrate": "Si3N4 P31c", "film": "Sr2TiO4", "fit": 1}, "method": "One abrupt interface between two stoichiometric slabs in vacuum, at 0 K, with the film strained to the substrate. Indices are on the axes of each space group's standard setting. Each crystal was relaxed beforehand in r²SCAN+rVV10 in VASP. The learned potential PET-MAD ranked its faces and endings, and with D3 chose the arrangement, and but for magnetic metals and some other magnets set the film's thinning and inner displacements and each slab's far face, which DFT holds as they are. r²SCAN+rVV10 in our DFT code (PAW, 480 eV, dipole correction) relaxed up to 6 Å on each side of the interface, and the same atoms of each slab alone, for up to three pairs of endings. The values are those of the pair with the highest work of separation less the cost of its two cuts, which is the potential's less what the bare slabs gain in DFT. Band edges are those of the unstrained bulk crystals in HSE06, plus any spin–orbit shift from r²SCAN in VASP, lined up by the atoms' potentials in each slab's middle, and followed to the interface along any field there.", "check_against_measurements": {"summary": "The valence offsets were compared with published measurements on 103 pairs, whatever face was measured, and the conduction offsets on 40, many of them derived from measured gaps. They were 0.91 and 0.93 eV off (root mean square). Half of the valence offsets were within 0.38 eV, but 19 missed by over 1 eV, and the worst by 3.9 eV. Sorted afterwards, those with a face that is said to be made neutral by a partly filled plane, or with a warning of a field, did no better than predicting no change, and those with a gap of over 6 eV were about 1.2 eV off. The work and the dipole are unchecked. About a fifth of the library was added after this comparison: most of its magnets, ordered alloys and semimetals, every crystal of over 24 atoms, and those with Pr, Nd or a noble gas.", "properties": {"valence offset": {"bar": "missed, with a mean error in a change of 0.92 eV, against a bar of 0.35 and 1.76 for predicting no change", "least_change_taken_as_resolved": "0.95 eV"}, "conduction offset": {"bar": "missed, with a mean error in a change of 0.70 eV, against a bar of 0.35 and 1.42 for predicting no change", "least_change_taken_as_resolved": "0.95 eV"}}}, "known_limit": "Our DFT code often warns that a k-mesh, which is shifted off Γ, lacks the crystal's symmetry. For 107 bulk crystals with that warning, the HSE06 gaps were within 0.1 eV of VASP's. Its effect on the slabs is untested.", "warnings": ["Only those faces of Si₃N₄ that have small cells were tried, so it may have one of lower energy.", "Nothing tests how far the two crystals would react in time, or whether this interface could be grown. Other faces, endings or oxygen contents can give very different values."], "caution": "Some of these results are doubtful; see the notes after them.", "substrate": {"formula": "Si3N4", "space_group": "P31c", "lattice_lengths_A": [7.744, 7.744, 5.614], "face": "(10-10)", "cells_in_the_ending": 1, "outer_planes_before_relaxing": "Si, SiN at 0.7 Å, N₄ at 1.2 Å, Si at 1.7 Å (the cut goes through a plane of Si₂, and leaves it partly filled, with Si)", "on_the_relaxed_bare_face": "each element's outermost atom lies at a depth of 0.0 Å for Si and 0.1 Å for N", "hse06_gap_eV": 6.14, "r2scan_rvv10_gap_without_spin_orbit_coupling_eV": 5.31, "spin_orbit_coupling_included": false, "bare_ionisation_energy_eV": 6.66, "bare_electron_affinity_eV": 0.52}, "film": {"formula": "Sr2TiO4", "space_group": "I4/mmm", "lattice_lengths_A": [3.881, 3.881, 12.579], "face": "(001)", "cells_in_the_ending": 1, "outer_planes_before_relaxing": "SrO, TiO₂ at 2.0 Å", "on_the_relaxed_bare_face": "each element's outermost atom lies at a depth of 0.0 Å for O, 0.1 Å for Sr and 2.0 Å for Ti", "note": "The lattice lengths are the unstrained crystal's, and the bare levels the strained film's.", "hse06_gap_eV": 3.53, "r2scan_rvv10_gap_without_spin_orbit_coupling_eV": 2.43, "spin_orbit_coupling_included": true, "bare_ionisation_energy_eV": 4.75, "bare_electron_affinity_eV": 1.22}, "fit": "6 cells of Sr₂TiO₄(001) on 2 of Si₃N₄(10-10), with [010] along [1-210], in 86.9 Å² and 294 atoms; the film is strained by −0.2% and −3.6% in the plane and +1.5% along its normal", "values": {"valence_offset_eV": -0.62, "conduction_offset_eV": -3.23, "work_of_separation_J_per_m2": 2.25, "shortest_distance_across_A": 1.6, "interface_dipole_eV": -2.53, "alignment": "staggered (type II), with the lower conduction edge in Sr₂TiO₄ and the higher valence edge in Si₃N₄"}, "standard_errors": {}, "definitions": {"valence_offset_eV": "The film's valence edge less the substrate's.", "conduction_offset_eV": "The film's conduction edge less the substrate's.", "work_of_separation_J_per_m2": "The energy to part the interface into two relaxed slabs, with the film still strained.", "shortest_distance_across_A": "The shortest distance between an atom of the substrate and one of the film.", "interface_dipole_eV": "How far joining raises the film's levels against the substrate's, from where a common vacuum level puts them."}, "search": ["the learned potential PET-MAD, with D3's dispersion, relaxed 32 placings of 2 pairs of endings, and has a work of separation of 2.36 J/m² for this one", "Si₃N₄ ends, before relaxing and in one cell of its face, in Si, SiN at 0.7 Å, N₄ at 1.2 Å, Si at 1.7 Å (the cut goes through a plane of Si₂, and leaves it partly filled, with Si)", "Sr₂TiO₄ ends, before relaxing and in one cell of its face, in SrO, TiO₂ at 2.0 Å"], "other_endings": [], "bonding": "shortest distance across 1.60 Å (O–Si, the film's atom first); contacts within 1.17 times their covalent radii and 0.7 Å of both atoms' shortest: O–Si 2.3 per nm² at 1.60–1.61 Å, Sr–N 8.1 per nm² at 2.65–3.08 Å, Sr–Si 4.6 per nm² at 3.11–3.48 Å", "structure": {"cell_A": [[0.0, 7.744, 0.0], [-11.227, 0.0, 0.0], [0.0, 0.0, 51.2]], "symbols": "Si Si N N N N N Si Si Si Si N N N N N N Si Si Si Si N N N N N Si Si Si Si N N N N N Si Si Si Si N N N N N N Si Si Si Si N N N N N Si Si Si Si N N N N N Si Si Si Si N N N N N N Si Si Si Si N N N N N Si Si Si Si N N N N N Si Si Si Si N N N N N N Si Si Si Si N N N N N Si Si Si Si N N N N N Si Si Si Si N N N N N N Si Si Si Si N N N N N Si Si Si Si N N N N N Si Si Si Si N N N N N N Si Si Si Si N N N N N Si Si O Sr Ti O O Sr O O Sr Ti O O Sr O O Sr Ti O O Sr O O Sr Ti O O Sr O O Sr Ti O O Sr O O Sr Ti O O Sr O O Sr Ti O O Sr O O Sr Ti O O Sr O O Sr Ti O O Sr O O Sr Ti O O Sr O O Sr Ti O O Sr O O Sr Ti O O Sr O O Sr Ti O O Sr O O Sr Ti O O Sr O O Sr Ti O O Sr O O Sr Ti O O Sr O O Sr Ti O O Sr O O Sr Ti O O Sr O", "substrate_atoms": 168, "positions_from_the_learned_potential_A": [[-0.04, 0.75, 6.68], [-2.97, 2.34, 7.3], [-4.02, 1.05, 6.82], [-1.34, 1.63, 7.15], [-3.43, 3.83, 6.96], [-5.53, 6.88, 7.17], [-2.66, 6.31, 7.53], [-3.93, 7.31, 7.78], [-1.16, 6.42, 8.29], [-1.21, 1.58, 8.97], [-2.96, 4.72, 8.27], [-1.27, 4.86, 8.97], [-2.72, 2.3, 9.12], [-4.03, 7.73, 9.45], [-1.15, 7.7, 9.47], [-5.45, 2.43, 9.46], [-4.15, 4.97, 9.59], [-0.03, 4.11, 9.9], [-4.01, 1.61, 9.98], [-4.0, 6.41, 10.54], [-1.17, 7.4, 11.14], [-5.39, 6.51, 11.56], [-2.6, 6.5, 11.53], [-0.32, 3.87, 11.63], [-4.08, 1.69, 11.71], [-1.28, 1.16, 12.01], [-0.0, 2.3, 12.28], [-0.0, 5.22, 12.66], [-2.81, 1.35, 12.83], [-2.81, 6.17, 13.21], [-4.08, 5.03, 13.48], [-1.28, 5.56, 13.79], [-3.12, 7.74, 13.87], [-5.4, 2.66, 13.97], [-2.59, 2.63, 13.99], [-3.97, 3.56, 14.4], [-1.17, 2.56, 14.98], [-1.17, 5.5, 15.52], [-2.81, 0.22, 15.55], [-1.28, 1.03, 15.8], [-2.59, 6.32, 16.08], [-3.97, 3.87, 16.1], [-1.16, 3.87, 16.1], [-5.4, 6.32, 16.12], [-4.08, 1.03, 16.41], [-0.0, 0.22, 16.65], [-3.97, 5.5, 16.68], [-3.97, 2.56, 17.22], [-1.17, 3.56, 17.8], [-5.4, 2.63, 18.21], [-2.59, 2.66, 18.23], [-0.32, 0.0, 18.34], [-4.08, 5.56, 18.41], [-1.28, 5.03, 18.72], [-0.0, 6.17, 18.99], [-0.0, 1.35, 19.37], [-2.81, 5.22, 19.54], [-2.81, 2.3, 19.92], [-4.08, 1.16, 20.19], [-1.25, 1.72, 20.49], [-3.11, 3.89, 20.6], [-5.4, 6.5, 20.66], [-2.57, 6.5, 20.65], [-3.97, 7.39, 21.06], [-1.18, 6.42, 21.69], [-1.16, 1.63, 22.21], [-2.82, 4.13, 22.32], [-1.33, 5.0, 22.68], [-2.59, 2.46, 22.71], [-3.96, 7.7, 22.73], [-1.22, 0.0, 22.75], [-5.48, 2.36, 22.95], [-4.07, 4.9, 23.26], [-0.14, 4.74, 24.0], [-3.96, 1.6, 23.18], [-3.96, 6.47, 23.95], [-1.2, 7.37, 24.44], [-5.5, 6.35, 24.72], [-2.75, 6.88, 25.09], [-0.53, 3.77, 25.32], [-4.11, 1.67, 24.9], [-1.31, 1.1, 25.34], [-0.15, 2.25, 24.87], [-3.0, 0.77, 25.76], [-5.66, 0.75, 6.68], [-8.59, 2.34, 7.3], [-9.63, 1.05, 6.82], [-6.95, 1.63, 7.15], [-9.04, 3.83, 6.96], [-11.15, 6.88, 7.17], [-8.28, 6.31, 7.53], [-9.55, 7.31, 7.78], [-6.77, 6.42, 8.29], [-6.82, 1.58, 8.97], [-8.57, 4.72, 8.27], [-6.88, 4.86, 8.97], [-8.33, 2.3, 9.12], [-9.64, 7.73, 9.45], [-6.77, 7.7, 9.47], [-11.06, 2.43, 9.46], [-9.76, 4.97, 9.59], [-5.64, 4.11, 9.9], [-9.63, 1.61, 9.98], [-9.61, 6.41, 10.54], [-6.79, 7.4, 11.14], [-11.0, 6.51, 11.56], [-8.21, 6.5, 11.53], [-5.93, 3.87, 11.63], [-9.7, 1.69, 11.71], [-6.89, 1.16, 12.01], [-5.61, 2.3, 12.28], [-5.61, 5.22, 12.66], [-8.42, 1.35, 12.83], [-8.42, 6.17, 13.21], [-9.7, 5.03, 13.48], [-6.89, 5.56, 13.79], [-8.74, 7.74, 13.87], [-11.01, 2.66, 13.97], [-8.2, 2.63, 13.99], [-9.59, 3.56, 14.4], [-6.78, 2.56, 14.98], [-6.78, 5.5, 15.52], [-8.42, 0.22, 15.55], [-6.89, 1.03, 15.8], [-8.2, 6.32, 16.08], [-9.58, 3.87, 16.1], [-6.78, 3.87, 16.1], [-11.01, 6.32, 16.12], [-9.7, 1.03, 16.41], [-5.61, 0.22, 16.65], [-9.59, 5.5, 16.68], [-9.59, 2.56, 17.22], [-6.78, 3.56, 17.8], [-11.01, 2.63, 18.21], [-8.2, 2.66, 18.23], [-5.93, 0.0, 18.34], [-9.7, 5.56, 18.41], [-6.89, 5.03, 18.72], [-5.61, 6.17, 18.99], [-5.61, 1.35, 19.37], [-8.42, 5.22, 19.54], [-8.42, 2.3, 19.92], [-9.7, 1.16, 20.19], [-6.88, 1.72, 20.47], [-8.72, 3.89, 20.62], [-11.01, 6.51, 20.67], [-8.2, 6.51, 20.65], [-9.59, 7.41, 21.09], [-6.8, 6.42, 21.66], [-6.81, 1.64, 22.18], [-8.46, 4.13, 22.35], [-6.96, 5.01, 22.66], [-8.22, 2.45, 22.76], [-9.56, 7.71, 22.77], [-6.83, 0.01, 22.71], [-11.09, 2.31, 23.09], [-9.68, 4.9, 23.32], [-5.73, 4.75, 23.93], [-9.56, 1.59, 23.32], [-9.58, 6.49, 23.99], [-6.79, 7.37, 24.37], [-11.12, 6.36, 24.76], [-8.33, 6.93, 25.11], [-6.08, 3.8, 25.26], [-9.7, 1.65, 25.08], [-6.77, 1.09, 25.27], [-5.71, 2.3, 24.72], [-8.38, 0.83, 25.81], [-3.96, 4.72, 44.52], [-2.09, 6.66, 44.37], [-3.96, 4.73, 42.55], [-3.96, 6.66, 42.55], [-2.09, 4.72, 42.53], [-2.09, 6.66, 40.66], [-3.96, 4.72, 40.52], [-2.09, 6.66, 38.17], [-3.96, 4.72, 38.03], [-2.09, 6.66, 36.16], [-2.09, 4.72, 36.16], [-3.96, 6.66, 36.16], [-3.96, 4.72, 34.29], [-2.09, 6.66, 34.14], [-4.01, 4.72, 31.79], [-2.08, 6.63, 31.65], [-3.96, 4.72, 29.65], [-3.98, 6.68, 29.65], [-2.1, 4.72, 29.86], [-1.98, 6.57, 27.89], [-0.15, 0.84, 27.95], [-0.22, 4.72, 44.52], [-9.57, 6.66, 44.37], [-0.22, 4.73, 42.55], [-0.22, 6.66, 42.55], [-9.57, 4.72, 42.53], [-9.57, 6.66, 40.66], [-0.22, 4.72, 40.52], [-9.57, 6.66, 38.17], [-0.22, 4.72, 38.03], [-9.57, 6.66, 36.16], [-9.57, 4.72, 36.16], [-0.22, 6.66, 36.16], [-0.22, 4.72, 34.29], [-9.57, 6.66, 34.14], [-0.24, 4.72, 31.87], [-9.59, 6.63, 31.65], [-0.22, 4.73, 29.85], [-0.21, 6.67, 29.9], [-9.57, 4.69, 29.91], [-9.69, 6.56, 27.81], [-8.33, 0.89, 27.41], [-7.7, 4.72, 44.52], [-5.83, 6.66, 44.37], [-7.7, 4.73, 42.55], [-7.7, 6.66, 42.55], [-5.83, 4.72, 42.53], [-5.83, 6.66, 40.66], [-7.7, 4.72, 40.52], [-5.83, 6.66, 38.17], [-7.7, 4.72, 38.03], [-5.83, 6.66, 36.16], [-5.83, 4.72, 36.16], [-7.7, 6.66, 36.16], [-7.7, 4.72, 34.29], [-5.83, 6.66, 34.14], [-7.65, 4.73, 31.81], [-5.83, 6.52, 31.63], [-7.72, 4.74, 29.68], [-7.71, 6.69, 29.68], [-5.84, 4.74, 29.7], [-5.81, 6.44, 27.55], [-3.39, 0.81, 27.31], [-3.96, 0.85, 44.52], [-2.09, 2.79, 44.37], [-3.96, 0.86, 42.55], [-3.96, 2.79, 42.55], [-2.09, 0.85, 42.53], [-2.09, 2.79, 40.66], [-3.96, 0.85, 40.52], [-2.09, 2.79, 38.17], [-3.96, 0.85, 38.03], [-2.09, 2.79, 36.16], [-2.09, 0.85, 36.16], [-3.96, 2.79, 36.16], [-3.96, 0.85, 34.29], [-2.09, 2.79, 34.14], [-4.18, 0.84, 31.68], [-2.08, 2.81, 31.64], [-4.01, 0.84, 29.85], [-4.01, 2.74, 29.66], [-2.15, 0.83, 29.84], [-1.92, 2.96, 27.72], [-0.2, 4.79, 27.98], [-0.22, 0.85, 44.52], [-9.57, 2.79, 44.37], [-0.22, 0.86, 42.55], [-0.22, 2.79, 42.55], [-9.57, 0.85, 42.53], [-9.57, 2.79, 40.66], [-0.22, 0.85, 40.52], [-9.57, 2.79, 38.17], [-0.22, 0.85, 38.03], [-9.57, 2.79, 36.16], [-9.57, 0.85, 36.16], [-0.22, 2.79, 36.16], [-0.22, 0.85, 34.29], [-9.57, 2.79, 34.14], [-0.25, 0.88, 31.87], [-9.6, 2.82, 31.65], [-0.22, 0.86, 29.78], [-0.24, 2.8, 29.82], [-9.52, 0.87, 29.94], [-9.71, 2.9, 27.85], [-7.82, 4.72, 27.83], [-7.7, 0.85, 44.52], [-5.83, 2.79, 44.37], [-7.7, 0.86, 42.55], [-7.7, 2.79, 42.55], [-5.83, 0.85, 42.53], [-5.83, 2.79, 40.66], [-7.7, 0.85, 40.52], [-5.83, 2.79, 38.17], [-7.7, 0.85, 38.03], [-5.83, 2.79, 36.16], [-5.83, 0.85, 36.16], [-7.7, 2.79, 36.16], [-7.7, 0.85, 34.29], [-5.83, 2.79, 34.14], [-7.45, 0.84, 31.71], [-5.83, 2.93, 31.64], [-7.66, 0.85, 29.87], [-7.65, 2.75, 29.68], [-5.84, 0.8, 29.14], [-5.87, 2.93, 27.75], [-3.89, 4.71, 27.79]], "relaxed_positions_A": [[-0.04, 0.75, 6.68], [-2.97, 2.34, 7.3], [-4.02, 1.05, 6.82], [-1.34, 1.63, 7.15], [-3.43, 3.83, 6.96], [-5.53, 6.88, 7.17], [-2.66, 6.31, 7.53], [-3.93, 7.31, 7.78], [-1.16, 6.42, 8.29], [-1.21, 1.58, 8.97], [-2.96, 4.72, 8.27], [-1.27, 4.86, 8.97], [-2.72, 2.3, 9.12], [-4.03, 7.73, 9.45], [-1.15, 7.7, 9.47], [-5.45, 2.43, 9.46], [-4.15, 4.97, 9.59], [-0.03, 4.11, 9.9], [-4.01, 1.61, 9.98], [-4.0, 6.41, 10.54], [-1.17, 7.4, 11.14], [-5.39, 6.51, 11.56], [-2.6, 6.5, 11.53], [-0.32, 3.87, 11.63], [-4.08, 1.69, 11.71], [-1.28, 1.16, 12.01], [-0.0, 2.3, 12.28], [-0.0, 5.22, 12.66], [-2.81, 1.35, 12.83], [-2.81, 6.17, 13.21], [-4.08, 5.03, 13.48], [-1.28, 5.56, 13.79], [-3.12, 7.74, 13.87], [-5.4, 2.66, 13.97], [-2.59, 2.63, 13.99], [-3.97, 3.56, 14.4], [-1.17, 2.56, 14.98], [-1.17, 5.5, 15.52], [-2.81, 0.22, 15.55], [-1.28, 1.03, 15.8], [-2.59, 6.32, 16.08], [-3.97, 3.87, 16.1], [-1.16, 3.87, 16.1], [-5.4, 6.32, 16.12], [-4.08, 1.03, 16.41], [-0.0, 0.22, 16.65], [-3.97, 5.5, 16.68], [-3.97, 2.56, 17.22], [-1.17, 3.56, 17.8], [-5.4, 2.63, 18.21], [-2.59, 2.66, 18.23], [-0.32, 0.0, 18.34], [-4.08, 5.56, 18.41], [-1.28, 5.03, 18.72], [-0.0, 6.17, 18.99], [-0.0, 1.35, 19.37], [-2.81, 5.22, 19.54], [-2.81, 2.3, 19.92], [-4.08, 1.16, 20.19], [-1.25, 1.71, 20.49], [-3.1, 3.89, 20.6], [-5.4, 6.5, 20.67], [-2.57, 6.5, 20.66], [-3.97, 7.39, 21.07], [-1.18, 6.42, 21.69], [-1.17, 1.63, 22.22], [-2.82, 4.13, 22.33], [-1.33, 5.0, 22.69], [-2.59, 2.46, 22.71], [-3.95, 7.7, 22.73], [-1.22, -0.0, 22.76], [-5.48, 2.36, 22.96], [-4.07, 4.9, 23.26], [-0.14, 4.74, 24.01], [-3.95, 1.6, 23.19], [-3.96, 6.47, 23.95], [-1.2, 7.37, 24.45], [-5.5, 6.35, 24.73], [-2.75, 6.88, 25.1], [-0.53, 3.78, 25.34], [-4.1, 1.67, 24.91], [-1.32, 1.1, 25.35], [-0.15, 2.25, 24.87], [-2.99, 0.77, 25.76], [-5.66, 0.75, 6.68], [-8.59, 2.34, 7.3], [-9.63, 1.05, 6.82], [-6.95, 1.63, 7.15], [-9.04, 3.83, 6.96], [-11.15, 6.88, 7.17], [-8.28, 6.31, 7.53], [-9.55, 7.31, 7.78], [-6.77, 6.42, 8.29], [-6.82, 1.58, 8.97], [-8.57, 4.72, 8.27], [-6.88, 4.86, 8.97], [-8.33, 2.3, 9.12], [-9.64, 7.73, 9.45], [-6.77, 7.7, 9.47], [-11.06, 2.43, 9.46], [-9.76, 4.97, 9.59], [-5.64, 4.11, 9.9], [-9.63, 1.61, 9.98], [-9.61, 6.41, 10.54], [-6.79, 7.4, 11.14], [-11.0, 6.51, 11.56], [-8.21, 6.5, 11.53], [-5.93, 3.87, 11.63], [-9.7, 1.69, 11.71], [-6.89, 1.16, 12.01], [-5.61, 2.3, 12.28], [-5.61, 5.22, 12.66], [-8.42, 1.35, 12.83], [-8.42, 6.17, 13.21], [-9.7, 5.03, 13.48], [-6.89, 5.56, 13.79], [-8.74, 7.74, 13.87], [-11.01, 2.66, 13.97], [-8.2, 2.63, 13.99], [-9.59, 3.56, 14.4], [-6.78, 2.56, 14.98], [-6.78, 5.5, 15.52], [-8.42, 0.22, 15.55], [-6.89, 1.03, 15.8], [-8.2, 6.32, 16.08], [-9.58, 3.87, 16.1], [-6.78, 3.87, 16.1], [-11.01, 6.32, 16.12], [-9.7, 1.03, 16.41], [-5.61, 0.22, 16.65], [-9.59, 5.5, 16.68], [-9.59, 2.56, 17.22], [-6.78, 3.56, 17.8], [-11.01, 2.63, 18.21], [-8.2, 2.66, 18.23], [-5.93, 0.0, 18.34], [-9.7, 5.56, 18.41], [-6.89, 5.03, 18.72], [-5.61, 6.17, 18.99], [-5.61, 1.35, 19.37], [-8.42, 5.22, 19.54], [-8.42, 2.3, 19.92], [-9.7, 1.16, 20.19], [-6.88, 1.71, 20.48], [-8.71, 3.89, 20.62], [-11.01, 6.5, 20.68], [-8.2, 6.51, 20.65], [-9.59, 7.41, 21.09], [-6.8, 6.42, 21.66], [-6.81, 1.64, 22.19], [-8.46, 4.13, 22.35], [-6.96, 5.01, 22.68], [-8.22, 2.45, 22.76], [-9.56, 7.71, 22.77], [-6.83, 0.01, 22.72], [-11.1, 2.31, 23.1], [-9.68, 4.9, 23.33], [-5.74, 4.75, 23.94], [-9.56, 1.59, 23.32], [-9.58, 6.49, 24.0], [-6.79, 7.36, 24.38], [-11.12, 6.36, 24.77], [-8.33, 6.93, 25.11], [-6.09, 3.8, 25.28], [-9.69, 1.65, 25.09], [-6.76, 1.1, 25.28], [-5.71, 2.3, 24.73], [-8.38, 0.83, 25.82], [-3.97, 4.73, 44.52], [-2.09, 6.67, 44.38], [-3.96, 4.73, 42.56], [-3.97, 6.66, 42.55], [-2.09, 4.73, 42.54], [-2.09, 6.67, 40.67], [-3.97, 4.73, 40.53], [-2.09, 6.67, 38.18], [-3.96, 4.73, 38.04], [-2.09, 6.67, 36.16], [-2.09, 4.73, 36.16], [-3.96, 6.67, 36.16], [-3.96, 4.73, 34.29], [-2.09, 6.67, 34.15], [-4.0, 4.72, 31.81], [-2.08, 6.64, 31.66], [-3.96, 4.72, 29.68], [-3.98, 6.68, 29.68], [-2.1, 4.72, 29.87], [-1.98, 6.56, 27.9], [-0.15, 0.85, 27.96], [-0.22, 4.73, 44.52], [-9.58, 6.67, 44.38], [-0.22, 4.73, 42.56], [-0.22, 6.66, 42.55], [-9.58, 4.73, 42.54], [-9.58, 6.67, 40.67], [-0.22, 4.73, 40.53], [-9.58, 6.67, 38.18], [-0.22, 4.73, 38.04], [-9.58, 6.67, 36.16], [-9.58, 4.73, 36.16], [-0.22, 6.67, 36.16], [-0.22, 4.73, 34.29], [-9.58, 6.67, 34.15], [-0.24, 4.73, 31.89], [-9.59, 6.64, 31.66], [-0.22, 4.74, 29.87], [-0.21, 6.67, 29.9], [-9.57, 4.69, 29.92], [-9.69, 6.56, 27.82], [-8.32, 0.89, 27.42], [-7.71, 4.73, 44.52], [-5.83, 6.67, 44.38], [-7.71, 4.73, 42.56], [-7.71, 6.66, 42.55], [-5.84, 4.73, 42.54], [-5.84, 6.67, 40.67], [-7.71, 4.73, 40.53], [-5.83, 6.67, 38.18], [-7.71, 4.73, 38.04], [-5.83, 6.67, 36.16], [-5.83, 4.73, 36.16], [-7.71, 6.67, 36.16], [-7.71, 4.73, 34.29], [-5.83, 6.67, 34.15], [-7.65, 4.73, 31.83], [-5.83, 6.54, 31.64], [-7.72, 4.75, 29.7], [-7.71, 6.69, 29.71], [-5.84, 4.74, 29.73], [-5.81, 6.46, 27.58], [-3.4, 0.81, 27.32], [-3.97, 0.86, 44.52], [-2.09, 2.8, 44.38], [-3.96, 0.86, 42.56], [-3.97, 2.79, 42.55], [-2.09, 0.85, 42.54], [-2.09, 2.8, 40.67], [-3.97, 0.86, 40.53], [-2.09, 2.79, 38.18], [-3.96, 0.86, 38.04], [-2.09, 2.79, 36.16], [-2.09, 0.86, 36.16], [-3.96, 2.79, 36.16], [-3.96, 0.86, 34.29], [-2.09, 2.79, 34.15], [-4.17, 0.85, 31.71], [-2.08, 2.81, 31.65], [-4.01, 0.85, 29.87], [-4.01, 2.75, 29.68], [-2.15, 0.84, 29.85], [-1.93, 2.98, 27.72], [-0.2, 4.8, 27.99], [-0.22, 0.86, 44.52], [-9.58, 2.8, 44.38], [-0.22, 0.86, 42.56], [-0.22, 2.79, 42.55], [-9.58, 0.85, 42.54], [-9.58, 2.8, 40.67], [-0.22, 0.86, 40.53], [-9.58, 2.79, 38.18], [-0.22, 0.86, 38.04], [-9.58, 2.79, 36.16], [-9.58, 0.86, 36.16], [-0.22, 2.79, 36.16], [-0.22, 0.86, 34.29], [-9.58, 2.79, 34.15], [-0.24, 0.89, 31.88], [-9.6, 2.82, 31.66], [-0.22, 0.87, 29.78], [-0.24, 2.8, 29.83], [-9.52, 0.88, 29.93], [-9.71, 2.92, 27.85], [-7.81, 4.73, 27.85], [-7.71, 0.86, 44.52], [-5.83, 2.8, 44.38], [-7.71, 0.86, 42.56], [-7.71, 2.79, 42.55], [-5.84, 0.85, 42.54], [-5.84, 2.8, 40.67], [-7.71, 0.86, 40.53], [-5.83, 2.79, 38.18], [-7.71, 0.86, 38.04], [-5.83, 2.79, 36.16], [-5.83, 0.86, 36.16], [-7.71, 2.79, 36.16], [-7.71, 0.86, 34.29], [-5.83, 2.79, 34.15], [-7.46, 0.85, 31.73], [-5.83, 2.92, 31.65], [-7.66, 0.86, 29.89], [-7.65, 2.76, 29.7], [-5.84, 0.8, 29.17], [-5.87, 2.93, 27.77], [-3.89, 4.72, 27.81]], "largest_force_eV_per_A": 0.02}, "notes_on_the_results": {"warnings": ["Alone, the slab of Si₃N₄ has states deep in its gap, as a face that isn't fully reconstructed does. Its bare levels, the dipole and the work may therefore be far from a real surface's, and so may the line-up where the crystals hardly bond."]}, "run_times": ["structure search with the learned potential PET-MAD and D3 (294 atoms): 1,940 s on 16 vCPUs (AMD EPYC).", "r²SCAN+rVV10 potentials and edges of a bulk crystal in our DFT code, 2 runs (7 to 28 atoms): 4 to 8 s each on 16 vCPUs (AMD EPYC).", "HSE06 band edges of a bulk crystal in our DFT code, 2 runs (7 to 28 atoms): 5 to 12 s each on 16 vCPUs (AMD EPYC).", "r²SCAN+rVV10 relaxation of a slab in our DFT code, 3 runs (126 to 294 atoms): 36 to 312 s each on 16 vCPUs (AMD EPYC).", "r²SCAN+rVV10 single point of a slab in our DFT code, 3 runs (126 to 294 atoms): 56 to 798 s each on 16 vCPUs (AMD EPYC, Intel Xeon)."]}